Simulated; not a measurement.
{"material": "Pca2₁ HfO₂(100) on I4₁/a CaMoO₄(001)", "family": "junctions of semiconductors and insulators", "design": {"substrate": "CaMoO4", "film": "HfO2 Pca2_1", "fit": 1}, "method": "One abrupt interface between two stoichiometric slabs in vacuum, at 0 K, with the film strained to the substrate. Indices are on the axes of each space group's standard setting. Each crystal was relaxed beforehand in r²SCAN+rVV10 in VASP. The learned potential PET-MAD ranked its faces and endings, and with D3 chose the arrangement, and but for magnetic metals and some other magnets set the film's thinning and inner displacements and each slab's far face, which DFT holds as they are. r²SCAN+rVV10 in our DFT code (PAW, 480 eV, dipole correction) relaxed up to 6 Å on each side of the interface, and the same atoms of each slab alone, for up to three pairs of endings. The values are those of the pair with the highest work of separation less the cost of its two cuts, which is the potential's less what the bare slabs gain in DFT. Band edges are those of the unstrained bulk crystals in HSE06, plus any spin–orbit shift from r²SCAN in VASP, lined up by the atoms' potentials in each slab's middle, and followed to the interface along any field there.", "check_against_measurements": {"summary": "The valence offsets were compared with published measurements on 103 pairs, whatever face was measured, and the conduction offsets on 40, many of them derived from measured gaps. They were 0.91 and 0.93 eV off (root mean square). Half of the valence offsets were within 0.38 eV, but 19 missed by over 1 eV, and the worst by 3.9 eV. Sorted afterwards, those with a face that is said to be made neutral by a partly filled plane, or with a warning of a field, did no better than predicting no change, and those with a gap of over 6 eV were about 1.2 eV off. The work and the dipole are unchecked. About a fifth of the library was added after this comparison: most of its magnets, ordered alloys and semimetals, every crystal of over 24 atoms, and those with Pr, Nd or a noble gas.", "properties": {"valence offset": {"bar": "missed, with a mean error in a change of 0.92 eV, against a bar of 0.35 and 1.76 for predicting no change", "least_change_taken_as_resolved": "0.95 eV"}, "conduction offset": {"bar": "missed, with a mean error in a change of 0.70 eV, against a bar of 0.35 and 1.42 for predicting no change", "least_change_taken_as_resolved": "0.95 eV"}}}, "known_limit": "Our DFT code often warns that a k-mesh, which is shifted off Γ, lacks the crystal's symmetry. For 107 bulk crystals with that warning, the HSE06 gaps were within 0.1 eV of VASP's. Its effect on the slabs is untested.", "warnings": ["Nothing tests how far the two crystals would react in time, or whether this interface could be grown. Other faces, endings or oxygen contents can give very different values."], "caution": "Some of these results are doubtful; see the notes after them.", "substrate": {"formula": "CaMoO4", "space_group": "I4_1/a", "lattice_lengths_A": [5.209, 5.209, 11.305], "face": "(001)", "cells_in_the_ending": 1, "outer_planes_before_relaxing": "O₂, CaMo at 1.0 Å, O₂ at 1.9 Å, O₂ at 2.8 Å", "on_the_relaxed_bare_face": "each element's outermost atom lies at a depth of 0.0 Å for O, 1.0 Å for Mo and 1.0 Å for Ca", "hse06_gap_eV": 4.82, "r2scan_rvv10_gap_without_spin_orbit_coupling_eV": 3.75, "spin_orbit_coupling_included": true, "bare_ionisation_energy_eV": 8.49, "bare_electron_affinity_eV": 3.67}, "film": {"formula": "HfO2", "space_group": "Pca2_1", "lattice_lengths_A": [5.223, 5.015, 5.037], "face": "(100)", "cells_in_the_ending": 1, "outer_planes_before_relaxing": "O, O at 0.5 Å, Hf at 1.1 Å, Hf at 1.4 Å (the cut goes through a plane of O₂, and leaves it partly filled, with O)", "on_the_relaxed_bare_face": "each element's outermost atom lies at a depth of 0.0 Å for O and 0.9 Å for Hf", "note": "The lattice lengths are the unstrained crystal's, and the bare levels the strained film's.", "hse06_gap_eV": 6.04, "r2scan_rvv10_gap_without_spin_orbit_coupling_eV": 4.95, "spin_orbit_coupling_included": true, "bare_ionisation_energy_eV": 8.78, "bare_electron_affinity_eV": 2.74}, "fit": "1 cell of HfO₂(100) on 1 of CaMoO₄(001), with [010] along [100], in 27.1 Å² and 84 atoms; the film is strained by +3.9% and +3.4% in the plane and −2.3% along its normal", "values": {"valence_offset_eV": 0.37, "conduction_offset_eV": 1.59, "work_of_separation_J_per_m2": 2.18, "shortest_distance_across_A": 2.24, "interface_dipole_eV": 0.66, "alignment": "staggered (type II), with the lower conduction edge in CaMoO₄ and the higher valence edge in HfO₂"}, "standard_errors": {}, "definitions": {"valence_offset_eV": "The film's valence edge less the substrate's.", "conduction_offset_eV": "The film's conduction edge less the substrate's.", "work_of_separation_J_per_m2": "The energy to part the interface into two relaxed slabs, with the film still strained.", "shortest_distance_across_A": "The shortest distance between an atom of the substrate and one of the film.", "interface_dipole_eV": "How far joining raises the film's levels against the substrate's, from where a common vacuum level puts them."}, "search": ["the learned potential PET-MAD, with D3's dispersion, relaxed 32 placings, and has a work of separation of 2.10 J/m² for this one", "CaMoO₄ ends, before relaxing and in one cell of its face, in O₂, CaMo at 1.0 Å, O₂ at 1.9 Å, O₂ at 2.8 Å", "HfO₂ ends, before relaxing and in one cell of its face, in O, O at 0.5 Å, Hf at 1.1 Å, Hf at 1.4 Å (the cut goes through a plane of O₂, and leaves it partly filled, with O)"], "other_endings": [], "bonding": "shortest distance across 2.24 Å (Hf–O, the film's atom first); contacts within 1.17 times their covalent radii and 0.7 Å of both atoms' shortest: Hf–O 11.1 per nm² at 2.24–2.48 Å, O–Mo 3.7 per nm² at 2.38 Å, O–Ca 7.4 per nm² at 2.42–2.45 Å", "structure": {"cell_A": [[5.209, 0.0, 0.0], [0.0, 5.209, 0.0], [0.0, 0.0, 50.4]], "symbols": "O O Ca Mo O O O O Ca Mo O O O O Ca Mo O O O O Ca Mo O O O O Ca Mo O O O O Ca Mo O O O O Ca Mo O O O O Hf Hf O O O O Hf Hf O O O O Hf Hf O O O O Hf Hf O O O O Hf Hf O O O O Hf Hf O O O O Hf Hf O O", "substrate_atoms": 42, "positions_from_the_learned_potential_A": [[0.88, 4.06, 6.67], [4.33, 1.16, 6.67], [2.6, 2.6, 7.69], [5.21, 0.0, 7.64], [3.92, 4.32, 8.54], [1.28, 0.89, 8.54], [1.26, 3.45, 9.48], [3.96, 1.76, 9.48], [2.6, 0.0, 10.42], [5.21, 2.6, 10.42], [4.41, 3.85, 11.39], [0.8, 1.36, 11.39], [3.4, 1.34, 12.3], [1.81, 3.87, 12.3], [0.0, 0.0, 13.27], [2.6, 2.6, 13.27], [1.34, 1.81, 14.24], [3.87, 3.4, 14.24], [3.87, 0.8, 15.13], [1.34, 4.41, 15.13], [0.0, 2.6, 16.1], [2.6, 0.0, 16.1], [1.81, 1.26, 17.07], [3.4, 3.95, 17.07], [0.8, 3.95, 17.96], [4.41, 1.26, 17.96], [2.6, 2.6, 18.92], [0.0, 0.0, 18.92], [3.95, 4.41, 19.89], [1.26, 0.8, 19.89], [1.29, 3.39, 20.8], [3.92, 1.82, 20.81], [2.6, 5.21, 21.76], [0.0, 2.61, 21.74], [4.45, 3.9, 22.68], [0.73, 1.33, 22.73], [3.3, 1.36, 23.73], [1.85, 3.73, 23.65], [0.02, 0.04, 24.61], [2.6, 2.61, 24.76], [1.41, 1.57, 25.75], [4.02, 3.47, 25.45], [0.57, 2.03, 43.73], [3.21, 4.57, 43.56], [1.84, 0.78, 42.87], [4.49, 3.3, 42.73], [3.31, 1.81, 41.98], [0.76, 4.53, 41.98], [0.93, 1.71, 41.1], [3.78, 3.97, 40.83], [5.2, 0.14, 40.16], [2.5, 2.6, 40.02], [3.51, 0.98, 39.36], [1.08, 4.0, 39.06], [1.09, 1.37, 38.64], [3.5, 3.45, 38.23], [2.46, 0.08, 37.69], [0.01, 2.68, 37.37], [4.19, 0.86, 36.84], [1.43, 3.97, 36.34], [1.43, 1.37, 36.17], [4.19, 3.47, 35.68], [0.01, 0.08, 35.14], [2.46, 2.69, 34.82], [3.5, 0.85, 34.28], [1.06, 3.98, 33.79], [1.06, 1.37, 33.62], [3.5, 3.45, 33.13], [2.46, 0.08, 32.59], [0.01, 2.68, 32.27], [4.19, 0.86, 31.73], [1.42, 3.97, 31.27], [1.41, 1.37, 31.02], [4.17, 3.5, 30.59], [0.01, 0.06, 30.01], [2.48, 2.69, 29.71], [3.57, 0.94, 29.15], [1.09, 3.95, 28.75], [1.1, 1.37, 28.38], [3.58, 3.58, 28.03], [2.52, 0.08, 27.42], [0.03, 2.71, 27.16], [4.01, 1.07, 26.49], [1.35, 4.05, 26.23]], "relaxed_positions_A": [[0.88, 4.06, 6.67], [4.33, 1.16, 6.67], [2.6, 2.6, 7.69], [5.21, 0.0, 7.64], [3.92, 4.32, 8.54], [1.28, 0.89, 8.54], [1.26, 3.45, 9.48], [3.96, 1.76, 9.48], [2.6, 0.0, 10.42], [5.21, 2.6, 10.42], [4.41, 3.85, 11.39], [0.8, 1.36, 11.39], [3.4, 1.34, 12.3], [1.81, 3.87, 12.3], [0.0, 0.0, 13.27], [2.6, 2.6, 13.27], [1.34, 1.81, 14.24], [3.87, 3.4, 14.24], [3.87, 0.8, 15.13], [1.34, 4.41, 15.13], [0.0, 2.6, 16.1], [2.6, 0.0, 16.1], [1.81, 1.26, 17.07], [3.4, 3.95, 17.07], [0.8, 3.95, 17.96], [4.41, 1.26, 17.96], [2.6, 2.6, 18.92], [0.0, 0.0, 18.92], [3.95, 4.41, 19.89], [1.26, 0.8, 19.89], [1.29, 3.39, 20.78], [3.92, 1.81, 20.79], [2.6, 5.21, 21.76], [-0.0, 2.61, 21.73], [4.45, 3.9, 22.67], [0.73, 1.33, 22.71], [3.29, 1.36, 23.72], [1.84, 3.73, 23.62], [0.01, 0.04, 24.59], [2.6, 2.61, 24.74], [1.42, 1.56, 25.73], [4.03, 3.47, 25.42], [0.58, 2.04, 43.7], [3.23, 4.57, 43.53], [1.85, 0.79, 42.84], [4.5, 3.3, 42.7], [3.32, 1.82, 41.95], [0.77, 4.54, 41.95], [0.94, 1.71, 41.07], [3.8, 3.98, 40.8], [5.21, 0.15, 40.13], [2.51, 2.61, 39.99], [3.53, 0.98, 39.33], [1.09, 4.01, 39.02], [1.1, 1.37, 38.61], [3.51, 3.46, 38.2], [2.47, 0.09, 37.66], [0.03, 2.69, 37.34], [4.21, 0.86, 36.81], [1.44, 3.98, 36.31], [1.44, 1.38, 36.14], [4.21, 3.47, 35.65], [0.03, 0.08, 35.11], [2.47, 2.69, 34.79], [3.51, 0.85, 34.25], [1.07, 3.98, 33.76], [1.07, 1.38, 33.59], [3.51, 3.46, 33.1], [2.47, 0.09, 32.56], [0.03, 2.69, 32.24], [4.21, 0.86, 31.7], [1.44, 3.98, 31.23], [1.42, 1.38, 30.99], [4.19, 3.49, 30.55], [0.02, 0.08, 29.98], [2.49, 2.7, 29.69], [3.55, 0.92, 29.12], [1.09, 3.95, 28.72], [1.09, 1.37, 28.36], [3.57, 3.58, 28.0], [2.52, 0.09, 27.4], [0.04, 2.72, 27.14], [4.02, 1.06, 26.47], [1.36, 4.04, 26.2]], "largest_force_eV_per_A": 0.074}, "notes_on_the_results": {"warnings": ["In the slab of HfO₂, the elements' potentials have shifted from the bulk's by amounts that differ by 0.45 eV, and their mean places its edges.", "HfO₂'s bare levels, and so the dipole, are those of its partly filled plane, and may be far from a real surface's. So may the line-up, where the crystals hardly bond.", "Alone, the slab of HfO₂ has rearranged, moving an atom of O by 1.3 Å. Its bare levels are that slab's, and the work is measured against it."]}, "run_times": ["structure search with the learned potential PET-MAD and D3 (84 atoms): 209 s on 16 vCPUs (Intel Xeon).", "r²SCAN+rVV10 potentials and edges of a bulk crystal in our DFT code, 2 runs (12 atoms): 6 to 10 s each on 16 vCPUs (AMD EPYC, Intel Xeon).", "HSE06 band edges of a bulk crystal in our DFT code, 2 runs (12 atoms): 10 to 11 s each on 16 vCPUs (AMD EPYC).", "r²SCAN+rVV10 relaxation of a slab in our DFT code, 3 runs (42 to 84 atoms): 37 to 306 s each on 16 vCPUs (AMD EPYC).", "r²SCAN+rVV10 single point of a slab in our DFT code, 3 runs (42 to 84 atoms): 19 to 83 s each on 16 vCPUs (AMD EPYC)."]}